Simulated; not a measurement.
{"material": "I4/mcm CuAl₂(110) on P-3m1 SrZn₂As₂(0001)", "family": "metals on semiconductors and insulators", "design": {"substrate": "SrZn2As2", "film": "CuAl2", "fit": 1}, "method": "One abrupt interface between two stoichiometric slabs in vacuum, at 0 K, with the film strained to the substrate. Indices are on the axes of each space group's standard setting. Each crystal was relaxed beforehand in r²SCAN+rVV10 in VASP. The learned potential PET-MAD ranked its faces and endings, and with D3 chose the arrangement, and but for magnetic metals and some other magnets set the film's thinning and inner displacements and each slab's far face, which DFT holds as they are. r²SCAN+rVV10 in our DFT code (PAW, 480 eV, dipole correction) relaxed up to 6 Å on each side of the interface, and the same atoms of each slab alone, for up to three pairs of endings. The values are those of the pair with the highest work of separation less the cost of its two cuts, which is the potential's less what the bare slabs gain in DFT. Band edges are those of the unstrained bulk crystals in HSE06, plus any spin–orbit shift from r²SCAN in VASP, lined up by the atoms' potentials in each slab's middle, and followed to the interface along any field there.", "check_against_measurements": {"summary": "The barriers were compared with published measurements on 249 pairs, whatever face was measured and with a pair's two barriers related by its measured gap, and were 0.45 eV off for electrons and 0.53 for holes (root mean square), with the largest misses on wide gaps. Their differences between two substrates under one metal beat predicting none, though for electrons only narrowly without the gaps of over 5 eV, but those between two metals on one substrate didn't: they were 0.44 eV off against 0.38, though 70% of those measured at 0.2 eV or more had the right sign. The works were compared with those of 62 pairs, mostly from liquid drops on ceramics or glass and then raised by 28% (the median by which the solid metals' calculated surface energies exceed their liquids' measured surface tensions), and were 0.76 J/m² too high on average, most of all on nitrides, SiC and diamond, and their differences were worse than predicting none (1.04 against 0.54 J/m²). The dipole is unchecked. Where two metals' barriers were calculated to differ by 0.65 eV or more, the measured difference was typically a third of that, so a ranking of metals is the calculation's, and may not hold in real contacts. The 25 electron barriers that were calculated at 0.6 eV or less, with 1.5 eV or more for holes, were 0.5 eV too low on average. About a fifth of the library was added after this comparison: most of its magnets, ordered alloys and semimetals, every crystal of over 24 atoms, and those with Pr, Nd or a noble gas. Eleven electron barriers with those metals, seven of them Cr's, were then 0.77 eV off, or 0.43 without Cr on BN, which was 2.2 eV too low. Three more were stopped unfinished.", "properties": {"electron barrier": {"bar": "missed, with an error in a change of substrate of 0.63 eV, against a bar of 0.40 and 1.31 for predicting no change", "least_change_taken_as_resolved": "0.65 eV"}, "hole barrier": {"bar": "missed, with an error in a change of substrate of 0.80 eV, against a bar of 0.40 and 1.71 for predicting no change", "least_change_taken_as_resolved": "0.8 eV"}}, "failed": {"a barrier's change between two metals on one substrate": "an error of 0.44 eV, against a bar of 0.40 and 0.38 for predicting no change", "work of separation": "an error in a change of 1.04 J/m², against a bar of 0.45 and 0.54 for predicting no change"}}, "known_limit": "Against measurements of liquid metals on crystals with a gap, this method's works of separation did worse than predicting no change. They are those of ideal, clean faces, and can be many times the measured ones, above all on diamond, SiC and nitrides.", "warnings": ["Nothing tests how far the two crystals would react in time, or whether this interface could be grown. Other faces, endings or oxygen contents can give very different values."], "caution": "Some of these results are doubtful; see the notes after them.", "substrate": {"formula": "SrZn2As2", "space_group": "P-3m1", "lattice_lengths_A": [4.202, 4.202, 7.247], "face": "(0001)", "cells_in_the_ending": 1, "outer_planes_before_relaxing": "Zn, As at 0.7 Å, Sr at 2.7 Å", "on_the_relaxed_bare_face": "each element's outermost atom lies at a depth of 0.0 Å for Zn, 0.4 Å for As and 2.5 Å for Sr", "hse06_gap_eV": 1.09, "r2scan_rvv10_gap_without_spin_orbit_coupling_eV": 0.73, "spin_orbit_coupling_included": true, "bare_ionisation_energy_eV": 4.72, "bare_electron_affinity_eV": 3.63}, "film": {"formula": "CuAl2", "space_group": "I4/mcm", "lattice_lengths_A": [5.99, 5.99, 4.791], "face": "(110)", "cells_in_the_ending": 1, "outer_planes_before_relaxing": "Al, Cu₂ at 0.8 Å, Al at 1.5 Å, Al₂ at 2.9 Å", "on_the_relaxed_bare_face": "each element's outermost atom lies at a depth of 0.0 Å for Al and 0.5 Å for Cu", "note": "The lattice lengths are the unstrained crystal's, and the bare levels the strained film's.", "bare_work_function_eV": 4.46}, "fit": "3 cells of CuAl₂(110) on 4 of SrZn₂As₂(0001), with [1-1-3] along [11-20], in 61.2 Å² and 134 atoms; the film is strained by +1.3% and −0.8% in the plane and −0.1% along its normal", "values": {"electron_barrier_eV": 0.76, "hole_barrier_eV": 0.33, "work_of_separation_J_per_m2": 1.18, "shortest_distance_across_A": 2.46, "interface_dipole_eV": 0.07}, "standard_errors": {}, "definitions": {"electron_barrier_eV": "The substrate's conduction edge less the Fermi level.", "hole_barrier_eV": "The Fermi level less the substrate's valence edge.", "work_of_separation_J_per_m2": "The energy to part the interface into two relaxed slabs, with the film still strained.", "shortest_distance_across_A": "The shortest distance between an atom of the substrate and one of the film.", "interface_dipole_eV": "How far joining raises the film's levels against the substrate's, from where a common vacuum level puts them."}, "search": ["the learned potential PET-MAD, with D3's dispersion, relaxed 32 placings of 2 pairs of endings, and has a work of separation of 1.35 J/m² for this one", "SrZn₂As₂ ends, before relaxing and in one cell of its face, in Zn, As at 0.7 Å, Sr at 2.7 Å", "CuAl₂ ends, before relaxing and in one cell of its face, in Al, Cu₂ at 0.8 Å, Al at 1.5 Å, Al₂ at 2.9 Å"], "other_endings": ["in the same DFT with CuAl₂ ending in Al₂, Al at 1.3 Å, Cu₂ at 2.1 Å, Al at 2.9 Å, which ranks 0.10 J/m² behind: electron barrier 0.76 eV, hole barrier 0.33 eV, dipole +0.15 eV and work of separation 1.10 J/m², with a bare work function of 4.54 eV for CuAl₂ and Al–Zn nearest across (its joined cell's furthest atom, of Zn, moved 0.40 Å)"], "bonding": "shortest distance across 2.46 Å (Cu–Zn, the film's atom first); contacts within 1.17 times their covalent radii and 0.7 Å of both atoms' shortest: Cu–Zn 11.4 per nm² at 2.46–2.73 Å, Al–As 4.9 per nm² at 2.51–2.62 Å, Al–Zn 6.5 per nm² at 2.61–2.66 Å, Cu–As 1.6 per nm² at 2.92 Å", "structure": {"cell_A": [[8.404, 0.0, 0.0], [-4.202, 7.278, 0.0], [0.0, 0.0, 53.76]], "symbols": "Zn As Sr As Zn Zn As Sr As Zn Zn As Sr As Zn Zn As Sr As Zn Zn As Sr As Zn Zn As Sr As Zn Zn As Sr As Zn Zn As Sr As Zn Zn As Sr As Zn Zn As Sr As Zn Zn As Sr As Zn Zn As Sr As Zn Zn As Sr As Zn Zn As Sr As Zn Zn As Sr As Zn Zn As Sr As Zn Al Al Al Cu Cu Al Al Al Al Cu Cu Al Al Al Al Cu Cu Al Al Al Al Cu Cu Al Al Al Al Cu Cu Al Al Al Al Cu Cu Al Al Al Al Cu Cu Al Al Al Al Cu Cu Al Al Al Al Cu Cu Al", "substrate_atoms": 80, "positions_from_the_learned_potential_A": [[2.1, 1.21, 7.02], [-0.0, 2.43, 7.37], [0.0, 0.0, 9.48], [2.1, 1.21, 11.45], [-0.0, 2.43, 12.17], [2.1, 1.21, 14.04], [-0.0, 2.43, 14.76], [0.0, 0.0, 16.73], [2.1, 1.21, 18.7], [-0.0, 2.43, 19.42], [2.1, 1.21, 21.28], [-0.0, 2.43, 22.0], [0.0, 0.0, 23.97], [2.1, 1.21, 25.94], [-0.0, 2.43, 26.66], [2.1, 1.21, 28.53], [-0.02, 2.42, 29.24], [4.21, 7.25, 31.14], [2.11, 1.25, 33.08], [0.96, 2.89, 34.48], [-0.0, 4.85, 7.02], [-2.1, 6.06, 7.37], [-2.1, 3.64, 9.48], [-0.0, 4.85, 11.45], [-2.1, 6.07, 12.17], [-0.0, 4.85, 14.04], [-2.1, 6.07, 14.76], [-2.1, 3.64, 16.73], [-0.0, 4.85, 18.7], [-2.1, 6.07, 19.42], [-0.0, 4.85, 21.28], [-2.1, 6.07, 22.0], [-2.1, 3.64, 23.97], [-0.0, 4.85, 25.94], [-2.1, 6.07, 26.66], [-0.0, 4.85, 28.53], [-2.08, 6.05, 29.26], [-2.08, 3.65, 31.27], [-0.1, 5.0, 33.56], [-2.76, 6.31, 34.05], [6.3, 1.21, 7.02], [4.2, 2.43, 7.37], [4.2, 0.0, 9.48], [6.3, 1.21, 11.45], [4.2, 2.43, 12.17], [6.3, 1.21, 14.04], [4.2, 2.43, 14.76], [-0.0, 7.28, 16.73], [6.3, 1.21, 18.7], [4.2, 2.43, 19.42], [6.3, 1.21, 21.28], [4.2, 2.43, 22.0], [-0.0, 7.28, 23.97], [6.3, 1.21, 25.94], [4.2, 2.43, 26.66], [6.3, 1.21, 28.53], [4.2, 2.43, 29.26], [4.22, 0.0, 31.25], [6.45, 1.19, 33.1], [4.34, 2.0, 33.96], [4.2, 4.85, 7.02], [2.1, 6.06, 7.37], [2.1, 3.64, 9.48], [4.2, 4.85, 11.45], [2.1, 6.07, 12.17], [4.2, 4.85, 14.04], [2.1, 6.07, 14.76], [2.1, 3.64, 16.73], [4.2, 4.85, 18.7], [2.1, 6.07, 19.42], [4.2, 4.85, 21.28], [2.1, 6.07, 22.0], [2.1, 3.64, 23.97], [4.2, 4.85, 25.94], [2.1, 6.07, 26.66], [4.2, 4.85, 28.53], [2.09, 6.06, 29.24], [2.03, 3.65, 31.19], [4.11, 4.71, 33.12], [2.14, 6.13, 33.9], [4.06, 2.67, 46.74], [2.69, 5.04, 46.74], [5.47, 5.07, 45.45], [3.37, 1.43, 44.6], [5.47, 2.64, 44.6], [3.37, 3.85, 43.9], [6.15, 3.9, 42.51], [4.8, 6.23, 42.51], [3.38, 3.85, 41.18], [5.49, 2.64, 40.43], [3.38, 1.42, 40.43], [5.47, 5.06, 39.64], [4.04, 2.71, 38.37], [2.7, 5.06, 38.3], [-2.9, 5.06, 36.94], [3.41, 6.3, 36.21], [1.28, 0.25, 36.2], [3.47, 3.92, 35.55], [-0.14, 5.09, 46.74], [2.69, 0.19, 46.74], [5.47, 0.21, 45.45], [-0.83, 3.86, 44.6], [1.27, 5.07, 44.6], [-0.83, 6.28, 43.9], [1.95, 6.33, 42.51], [4.8, 1.38, 42.51], [-0.82, 6.28, 41.18], [1.27, 5.07, 40.4], [-0.83, 3.87, 40.39], [5.48, 0.21, 39.64], [-0.13, 5.08, 38.24], [2.7, 0.17, 38.33], [5.52, 0.21, 36.96], [3.4, 1.46, 36.25], [5.46, 2.63, 36.26], [-0.77, 6.31, 35.74], [8.26, 0.24, 46.74], [6.89, 2.62, 46.74], [1.27, 2.64, 45.45], [3.37, 6.28, 44.6], [1.27, 0.22, 44.6], [7.57, 1.43, 43.9], [1.95, 1.48, 42.51], [0.6, 3.81, 42.51], [7.58, 1.43, 41.18], [1.28, 0.2, 40.42], [3.38, 6.28, 40.43], [1.28, 2.64, 39.72], [-0.14, 0.26, 38.33], [6.9, 2.6, 38.3], [1.29, 2.63, 37.05], [-0.81, 3.79, 36.11], [1.33, 5.03, 36.11], [7.44, 1.35, 35.41]], "relaxed_positions_A": [[2.1, 1.21, 7.02], [-0.0, 2.43, 7.37], [0.0, 0.0, 9.48], [2.1, 1.21, 11.45], [0.0, 2.43, 12.17], [2.1, 1.21, 14.04], [0.0, 2.43, 14.76], [0.0, 0.0, 16.73], [2.1, 1.21, 18.7], [0.0, 2.43, 19.42], [2.1, 1.21, 21.28], [0.0, 2.43, 22.0], [0.0, 0.0, 23.97], [2.1, 1.21, 25.94], [0.0, 2.43, 26.66], [2.1, 1.21, 28.53], [-0.01, 2.42, 29.23], [4.21, 7.24, 31.12], [2.09, 1.27, 33.04], [1.0, 2.88, 34.53], [-0.0, 4.85, 7.02], [-2.1, 6.06, 7.37], [-2.1, 3.64, 9.48], [0.0, 4.85, 11.45], [-2.1, 6.07, 12.17], [0.0, 4.85, 14.04], [-2.1, 6.07, 14.76], [-2.1, 3.64, 16.73], [0.0, 4.85, 18.7], [-2.1, 6.07, 19.42], [0.0, 4.85, 21.28], [-2.1, 6.07, 22.0], [-2.1, 3.64, 23.97], [0.0, 4.85, 25.94], [-2.1, 6.07, 26.66], [0.0, 4.85, 28.53], [-2.08, 6.05, 29.25], [-2.09, 3.63, 31.25], [-0.13, 4.96, 33.54], [-2.78, 6.35, 34.06], [6.3, 1.21, 7.02], [4.2, 2.43, 7.37], [4.2, 0.0, 9.48], [6.3, 1.21, 11.45], [4.2, 2.43, 12.17], [6.3, 1.21, 14.04], [4.2, 2.43, 14.76], [0.0, 7.28, 16.73], [6.3, 1.21, 18.7], [4.2, 2.43, 19.42], [6.3, 1.21, 21.28], [4.2, 2.43, 22.0], [0.0, 7.28, 23.97], [6.3, 1.21, 25.94], [4.2, 2.43, 26.66], [6.3, 1.21, 28.53], [4.2, 2.43, 29.26], [4.21, -0.0, 31.24], [6.42, 1.15, 33.08], [4.33, 2.02, 33.97], [4.2, 4.85, 7.02], [2.1, 6.06, 7.37], [2.1, 3.64, 9.48], [4.2, 4.85, 11.45], [2.1, 6.07, 12.17], [4.2, 4.85, 14.04], [2.1, 6.07, 14.76], [2.1, 3.64, 16.73], [4.2, 4.85, 18.7], [2.1, 6.07, 19.42], [4.2, 4.85, 21.28], [2.1, 6.07, 22.0], [2.1, 3.64, 23.97], [4.2, 4.85, 25.94], [2.1, 6.07, 26.66], [4.2, 4.85, 28.53], [2.09, 6.06, 29.23], [2.04, 3.66, 31.18], [4.13, 4.72, 33.1], [2.14, 6.1, 33.95], [4.06, 2.68, 46.84], [2.69, 5.06, 46.84], [5.47, 5.09, 45.56], [3.37, 1.45, 44.71], [5.47, 2.66, 44.71], [3.37, 3.87, 44.0], [6.15, 3.92, 42.61], [4.8, 6.25, 42.61], [3.38, 3.87, 41.28], [5.48, 2.65, 40.5], [3.38, 1.44, 40.49], [5.47, 5.06, 39.71], [4.07, 2.72, 38.4], [2.73, 5.08, 38.37], [-2.88, 5.08, 37.0], [3.39, 6.34, 36.26], [1.29, 0.25, 36.22], [3.52, 3.97, 35.53], [-0.15, 5.11, 46.84], [2.69, 0.21, 46.84], [5.47, 0.23, 45.56], [-0.83, 3.87, 44.71], [1.27, 5.09, 44.71], [-0.83, 6.3, 44.0], [1.94, 6.35, 42.61], [4.8, 1.4, 42.61], [-0.83, 6.3, 41.28], [1.27, 5.1, 40.48], [-0.83, 3.89, 40.46], [5.49, 0.23, 39.74], [-0.12, 5.11, 38.28], [2.72, 0.19, 38.36], [5.51, 0.23, 37.02], [3.42, 1.47, 36.27], [5.48, 2.66, 36.29], [-0.74, 6.31, 35.68], [8.26, 0.26, 46.84], [6.89, 2.63, 46.84], [1.27, 2.66, 45.56], [3.37, 6.3, 44.71], [1.27, 0.23, 44.71], [7.57, 1.45, 44.0], [1.94, 1.49, 42.61], [0.6, 3.83, 42.61], [7.58, 1.44, 41.28], [1.28, 0.21, 40.48], [3.38, 6.29, 40.51], [1.26, 2.66, 39.83], [-0.13, 0.28, 38.36], [6.91, 2.62, 38.34], [1.32, 2.63, 37.13], [-0.78, 3.77, 36.13], [1.36, 5.02, 36.19], [7.41, 1.34, 35.38]], "largest_force_eV_per_A": 0.016}, "notes_on_the_results": {"warnings": ["The joined cell has rearranged, moving an atom of Zn in SrZn₂As₂ by 1.3 Å, and another search could end elsewhere."]}, "run_times": ["structure search with the learned potential PET-MAD and D3 (134 atoms): 165 s on 16 vCPUs (AMD EPYC).", "r²SCAN+rVV10 potentials and edges of a bulk crystal in our DFT code (5 atoms): 5 s on 16 vCPUs (AMD EPYC).", "HSE06 band edges of a bulk crystal in our DFT code (5 atoms): 7 s on 16 vCPUs (AMD EPYC).", "r²SCAN+rVV10 relaxation of a slab in our DFT code, 5 runs (54 to 134 atoms): 25 to 271 s each on 16 vCPUs (Intel Xeon).", "r²SCAN+rVV10 single point of a slab in our DFT code, 2 runs (134 atoms): 257 to 314 s each on 60 vCPUs (Intel Xeon).", "r²SCAN+rVV10 single point of a slab in our DFT code, 3 runs (54 to 80 atoms): 44 to 369 s each on 16 vCPUs (Intel Xeon)."]}